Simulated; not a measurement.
{"formula": "GdPa2O6", "space_group": "Immm", "property": "plasma frequency and Fermi velocity", "method": {"name": "r²SCAN", "program": "The DFT code and BoltzTraP2 26.3.1", "known_error": "In our tests on 28 metals, its plasma frequencies missed the measured ones by 13% in the median and were mostly too high, most of all in the magnets Fe and FeSn, at 1.7 and 2.6 times the measured."}, "notes": ["BoltzTraP2 interpolated the bands from 711 irreducible k-points. The sums over the Fermi surface are at 300 K, without spin–orbit coupling. The plasma frequency is Drude's, unscreened. All electrons are taken to have one mean free path λ, which isn't calculated. Correlations that make electrons heavier are left out.", "In reality an actinide's 5f bands are much changed by spin–orbit coupling and by correlation, which are left out, so these figures are only a rough guide wherever those bands reach the Fermi level.", "These are the figures of the magnetic order that is given, and can change much with that order.", "The remaining notes are on the crystal's structure and ground state.", "Few compounds of Pa have been made, so a missing competing phase is likelier than usual.", "A partly filled 5f shell has several states in r²SCAN, and a calculation can end in one that is up to 0.1 eV per atom above the lowest, with another gap and another ranking of the magnetic orders.", "r²SCAN can give a metal moments that are too large, or that the real one lacks, and can choose the wrong order."], "caution": "The crystal's structure or ground state is in some doubt; see the notes after the results.", "values": {"plasma_frequency_eV": 1.3, "rms_fermi_velocity_1e5_m_per_s": 1.59, "resistivity_times_mean_free_path_1e-16_ohm_m2": 47.8, "lowest_plasma_frequency_eV": 0.84, "highest_plasma_frequency_eV": 1.79, "resistivity_times_mean_free_path_along_best_axis_1e-16_ohm_m2": 25.7, "resistivity_times_mean_free_path_along_worst_axis_1e-16_ohm_m2": 100, "spin_polarisation_of_current_percent": -100}, "structure": {"cell": {"a": 3.865, "b": 5.439, "c": 11.429}, "sites": [["Gd", "2a", 0, 0, 0], ["Pa", "4i", 0, 0, 0.3349], ["O", "4h", 0, 0.2406, 0.5], ["O", "8l", 0, 0.2545, 0.171]], "relaxed_in": "r²SCAN", "starting_structure": "a guess, made by putting other elements into another crystal's structure, and relaxing or resizing it with learned potentials"}, "ground_state": {"method": "r²SCAN", "program": "dft", "energy_above_hull_meV_per_atom": 0, "magnetic_order": "ferrimagnetic", "kind_of_order_is_decided_in_this_method": false}, "notes_on_the_results": {"notes": ["The plasma frequency is 1.79 eV along a, 1.07 along c and 0.84 along b, with a root mean square of 1.30.", "The resistivity times λ is 25.7 × 10⁻¹⁶ Ω m² along a, 71.5 along c and 100 along b, with a harmonic mean of 47.8.", "The mean plasma frequency is 0.06 eV for the majority spin and 1.30 eV for the minority spin, which add in squares. In these sums the two spins have 0.00 and 0.34 states per eV and atom. With one relaxation time, the current's spin polarisation is 100%, in favour of the minority spin.", "The remaining notes are on the crystal's structure and ground state.", "The ground state's moments on protactinium are the spins alone, without the orbital moments that spin–orbit coupling brings. The real moments on protactinium, and their order, may be quite different, or they may vanish.", "The magnetic order is undecided, since the lowest states are too close to rank with confidence.", "r²SCAN puts the filled 5f levels of protactinium too high and the empty ones too low, which can close a gap, and then makes its magnetic order unreliable. Such salts are usually insulators, so the real crystal may well have a gap.", "Spin–orbit coupling takes the ground state's density of states at the Fermi level from 0.36 to 0.66 per eV per atom. So large a change may come from a sharp peak, and is then unreliable."]}, "run_times": {"this_property": ["r²SCAN single point with band energies, 5 runs (9 atoms, 960 k-points, spin-polarised): from 11 s (bands at 110 k-points) to 75 s (bands at 320 k-points) on 16 vCPUs, summing to 2.5 min.", "BoltzTraP2, band interpolation and Boltzmann transport, 3 runs (9 atoms, 7 bands): from 4 s (110 irreducible k-points) to 5 s (711 irreducible k-points) on 4 vCPUs (Intel Xeon), summing to 13 s.", "Together these used 40 vCPU-minutes."]}}